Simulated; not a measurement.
{"property": "nucleation of a metal on a surface: a small cluster, flat against heaped", "metal": "Ag", "atoms": 2, "substrate": "bare cubic TaN(100), distorted", "series": ["Ag clusters on bare cubic TaN(100), distorted, by the number of atoms", "Clusters of 2 atoms on bare cubic TaN(100), distorted, by the metal", "Clusters of 2 Ag atoms, by the substrate"], "slab": "The slab was cut from the bulk crystal, with 3 atomic layers. The lowest is held at the bulk's places. Its cell has 96 atoms. Real cubic TaN has vacancies. This perfect, thin slab distorts, which in r²SCAN+rVV10 lifts one top N in four and lowers the energy by about 0.17 eV for each top Ta. That pattern is this cell's, not a measured one, and another functional or an adsorbate can change it. ", "method": "Plane-wave PAW DFT, with a dipole correction, a 3×3 k-mesh and 0.15 eV of Gaussian smearing, from which the energies are extrapolated to none. PBEsol (cutoff 510 eV) chose the structures. r²SCAN+rVV10 (510 eV) and RPBE (510 eV) relaxed those again wherever they give a value, with no wider search. All are on r²SCAN+rVV10's lattice. In the DFT code each final energy had a search for lower electronic states with collinear spins, which doesn't try every magnetic order. There is no spin–orbit, zero-point or thermal term, and no vibrations were calculated. The free atom is in each method's lowest state, which needn't be the real atom's.", "search": "The learned potentials PET-MAD-S v1.6.0 and PET-OMat-S v1.0.0 (with D3) and a third one relaxed 350 random, grown and altered starts, and any that split or came within 4.3 Å of its periodic image was dropped. PBEsol at 450 eV on a 2×2 k-mesh shifted off Γ began to relax 11 of their low structures, and went on with 6, of which 4 had the full settings. A potential also chose some of the relaxations' steps, but every structure here ends on DFT's own forces (at most 0.06 eV/Å, or 0.08 in the other relaxed methods).", "definitions": "A cluster is heaped if an atom sits on top of others, or stands over 1.2 Å above one and clearly further from the slab, so an upright one counts. Any other is called flat, and can be tilted, puckered or even three-dimensional. Either may be a saddle. One under which a bond of the slab has parted counts apart, as reacted. Reactions, alloying and defects weren't searched for. But for their difference, the energies are of the lower of flat and heaped, and a positive binding is a gain.", "known_errors": "This method missed our own marks against measurements. In r²SCAN+rVV10, dimers' binding on metals had a median error of 47% (0.09 eV; always guessing the measured median gives 34%), too strong in 6 of 14, with the right sign in 10 of 11 changes over 0.1 eV. Lone atoms' binding, nearly all on metals, had a median error of 26% (0.53 eV; always guessing the measured median gives 15%), too strong in 21 of 26, with the right sign in 48 of 62 changes over 0.1 eV. Whether the flat cluster of six is the lower gave the observed wetting in 50 of 59 pairs, and wrongly said 'wets' in 9 and 'does not wet' in 0, while guessing that metals alone are wetted gets 50. No nitride, silica or passivated face was among these. A search of twice the effort from another seed, on 25 random pairs of this sort, ended over 0.1 eV lower for 8 of 129 structures and as much higher for 1 (by at most 1.2 eV, or 11% of that one's binding against free atoms). It found 6 forms that the first hadn't, and missed 3. With a denser mesh (and a metal one layer thicker) or a wider sheet, the binding per atom of 12 clusters of four against free atoms moved by at most 0.09 eV (2%). Heaped less flat moved by at most 0.11 eV (10% of its mean size), but for one case whose new search missed the lowest heap, by 2.0 eV.", "doubts": ["Some of these results are doubtful; see the notes after them."], "energies_eV": {"heaped less flat, for the whole cluster (positive if flat is lower)": {"PBEsol": 0.88, "RPBE": 0.64}, "binding per atom, against lone adatoms": {"PBEsol": 0.2, "r²SCAN+rVV10": 0.18, "RPBE": 0.1}, "binding of the last atom, against a lone adatom": {"PBEsol": 0.4, "r²SCAN+rVV10": 0.35, "RPBE": 0.2}, "energy per atom over the bulk metal": {"PBEsol": 0.96, "r²SCAN+rVV10": 0.98, "RPBE": 0.6}, "binding per atom, against free atoms": {"PBEsol": 2.13, "r²SCAN+rVV10": 2.19, "RPBE": 1.42}}, "agreement_on_the_sign": {"heaped less flat, for the whole cluster (positive if flat is lower)": "all 2 methods agree", "binding per atom, against lone adatoms": "all 3 methods agree"}, "changes_of_form": ["In r²SCAN+rVV10 the heaped cluster became flat."], "structures_in_PBEsol": {"surface_cell_ang": [[12.41, 0.0], [0.0, 12.41]], "flat": {"shape": "a line", "raised_atoms": 0, "distances_between_neighbours_ang": [2.73], "each_atom's_nearest_in_the_slab_ang": ["N 2.86, Ta 2.91, Ta 2.91, N 2.97", "N 2.82, Ta 2.91, Ta 2.91, N 3.01"], "heights_over_the_clean_slab's_highest_atom_but_H_ang": [2.08, 2.08], "largest_move_of_a_slab_atom_but_H_ang": 0.19, "bader_charge_e": -0.56, "atoms'_Hirshfeld_moments_muB": [0.0, 0.0], "moment_of_the_cell_muB": 0.0, "work_function_eV": 3.7, "binding_within_the_cluster_lifted_off_and_frozen_eV": 1.84, "binding_of_that_frozen_cluster_to_the_slab_eV": 2.43, "distance_to_its_periodic_image_ang": 9.7, "atoms_from_its_middle_ang": ["Ag 0.00 -1.37 0.00", "Ag 0.00 1.37 0.00"], "nearest_slab_atoms_ang": ["N 0.01 0.03 -2.49", "Ta 1.60 -1.59 -2.41", "Ta -1.62 1.55 -2.41", "Ta 1.60 1.66 -2.41", "Ta -1.62 -1.48 -2.41", "N -0.01 -3.14 -2.38", "N -0.01 3.21 -2.38"]}, "heaped": {"shape": "a line", "raised_atoms": 1, "distances_between_neighbours_ang": [2.53], "each_atom's_nearest_in_the_slab_ang": ["N 4.68", "N 2.16"], "heights_over_the_clean_slab's_highest_atom_but_H_ang": [4.23, 1.8], "largest_move_of_a_slab_atom_but_H_ang": 0.12, "bader_charge_e": -0.23, "atoms'_Hirshfeld_moments_muB": [0.0, 0.0], "moment_of_the_cell_muB": 0.0, "work_function_eV": 3.7, "binding_within_the_cluster_lifted_off_and_frozen_eV": 1.96, "binding_of_that_frozen_cluster_to_the_slab_eV": 1.42, "distance_to_its_periodic_image_ang": 12.0, "atoms_from_its_middle_ang": ["Ag -0.07 -0.34 1.22", "Ag 0.07 0.34 -1.22"], "nearest_slab_atoms_ang": ["N 0.21 0.63 -3.35", "Ta -1.48 -1.06 -3.38", "Ta 1.85 -0.95 -3.40", "Ta -1.47 2.25 -3.39", "Ta 1.85 2.16 -3.41"]}}, "lone_adatom": {"binding_against_the_free_atom_eV": {"PBEsol": 1.93, "r²SCAN+rVV10": 2.02, "RPBE": 1.32}, "in_PBEsol": {"each_atom's_nearest_in_the_slab_ang": ["Ta 2.86, Ta 2.87, N 2.88, N 2.93"], "heights_over_the_clean_slab's_highest_atom_but_H_ang": [2.14], "largest_move_of_a_slab_atom_but_H_ang": 0.17, "bader_charge_e": -0.31, "atoms'_Hirshfeld_moments_muB": [0.0], "moment_of_the_cell_muB": 0.0, "work_function_eV": 3.51}}, "free_atom's_unpaired_electrons": {"PBEsol": 1.0, "r²SCAN+rVV10": 1.0, "RPBE": 1.0}, "bulk_metal_cohesive_energy_eV": {"PBEsol": 3.09, "r²SCAN+rVV10": 3.17, "RPBE": 2.02}, "clean_slab_in_PBEsol": {"work_function_eV": 3.39}, "notes_on_the_results": {"doubts": ["The clean slab is magnetic in r²SCAN+rVV10, which may be an artefact, and the energies there include whatever of that magnetism the metal quenches."]}, "run_times": ["relaxations with a learned potential, and not DFT, 5 runs (97 to 98 atoms): 1 to 18 s each on one shared H100.", "search for a cluster's structures on the learned potential PET-MAD-S v1.6.0, 2 runs (97 to 98 atoms): 144 to 277 s each on 8 vCPUs (AMD EPYC, Intel Xeon).", "search for a cluster's structures on the learned potential PET-OMat-S v1.0.0, 2 runs (97 to 98 atoms): 157 to 342 s each on 8 vCPUs (AMD EPYC).", "PBEsol points of a first look at a cluster, in the DFT code, 5 runs (97 to 98 atoms): 97 to 236 s each on 8 vCPUs (AMD EPYC, Intel Xeon).", "PBEsol points of a first look at a cluster (first steps chosen on PET-MAD-S v1.6.0, corrected to them), in the DFT code, 6 runs (97 to 98 atoms): 115 to 224 s each on 8 vCPUs (AMD EPYC, Intel Xeon).", "PBEsol points of a first look at a cluster (first steps chosen on PET-OMat-S v1.0.0, corrected to them), in the DFT code, 8 runs (97 to 98 atoms): 111 to 227 s each on 8 vCPUs (AMD EPYC, Intel Xeon).", "PBEsol points that relax a cluster (first steps chosen on PET-MAD-S v1.6.0, corrected to them), in the DFT code, 3 runs (97 to 98 atoms): 367 to 795 s each on 8 vCPUs (AMD EPYC, Intel Xeon).", "PBEsol points that relax a cluster, in the DFT code (98 atoms): 202 s on 8 vCPUs (AMD EPYC).", "PBEsol points that relax a cluster, with the search for lower states (first steps chosen on PET-OMat-S v1.0.0, corrected to them), in the DFT code, 4 runs (97 to 98 atoms): 439 to 587 s each on 32 vCPUs (AMD EPYC).", "PBEsol points that relax a cluster, with the search for lower states (first steps chosen on PET-MAD-S v1.6.0, corrected to them), in the DFT code, 2 runs (97 to 98 atoms): 749 to 755 s each on 32 vCPUs (AMD EPYC, Intel Xeon).", "r²SCAN+rVV10 points that relax a cluster, with the search for lower states (first steps chosen on PET-OMat-S v1.0.0, corrected to them), in the DFT code, 2 runs (98 atoms): 2,697 to 6,192 s each on 32 vCPUs (AMD EPYC, Intel Xeon).", "RPBE points that relax a cluster, with the search for lower states (first steps chosen on PET-OMat-S v1.0.0, corrected to them), in the DFT code, 2 runs (98 atoms): 1,054 to 1,654 s each on 32 vCPUs (AMD EPYC).", "PBEsol single points of a cluster lifted off its slab, with the search for lower states, in the DFT code, 2 runs (2 atoms): 7 to 12 s each on 8 vCPUs (AMD EPYC, Intel Xeon).", "r²SCAN+rVV10 points that relax a cluster, with the search for lower states, in the DFT code (98 atoms): 2,836 s on 32 vCPUs (AMD EPYC).", "r²SCAN+rVV10 relaxation of a clean slab (96 atoms): 7,899 s on 16 vCPUs (AMD EPYC).", "PBEsol relaxation of a clean slab, 2 runs (96 atoms): 656 to 846 s each on 16 vCPUs (AMD EPYC).", "test of whether clusters break a slab's bonds, on the learned potential PET-MAD-S v1.6.0 (100 atoms): 216 s on 4 vCPUs (AMD EPYC).", "test of whether clusters break a slab's bonds, on the learned potential PET-OMat-S v1.0.0 (100 atoms): 107 s on 4 vCPUs (AMD EPYC).", "drawing of a cluster's random starts, 14 runs (97 to 102 atoms): 1 to 3 s each on 4 vCPUs (AMD EPYC, Intel Xeon).", "r²SCAN+rVV10 points that relax a cluster, with the search for lower states (first steps chosen on PET-MAD-S v1.6.0, corrected to them), in the DFT code (97 atoms): 2,367 s on 32 vCPUs (AMD EPYC).", "RPBE relaxation of a clean slab, 2 runs (96 atoms): 694 to 1,090 s each on 16 vCPUs (AMD EPYC).", "RPBE points that relax a cluster, with the search for lower states (first steps chosen on PET-MAD-S v1.6.0, corrected to them), in the DFT code (97 atoms): 1,723 s on 32 vCPUs (Intel Xeon).", "PBEsol single point of a clean slab, with the search for lower states, in the DFT code (96 atoms): 674 s on 16 vCPUs (AMD EPYC).", "PBEsol states of a free atom in the DFT code (1 atoms): 12 s on 8 vCPUs (AMD EPYC).", "PBEsol relaxation of a bulk metal in the DFT code (1 atoms): 8 s on 8 vCPUs (AMD EPYC).", "r²SCAN+rVV10 single point of a clean slab, with the search for lower states, in the DFT code (96 atoms): 1,190 s on 32 vCPUs (AMD EPYC).", "r²SCAN+rVV10 states of a free atom in the DFT code (1 atoms): 31 s on 8 vCPUs (AMD EPYC).", "r²SCAN+rVV10 relaxation of a bulk metal in the DFT code (1 atoms): 9 s on 8 vCPUs (AMD EPYC).", "RPBE single point of a clean slab, with the search for lower states, in the DFT code (96 atoms): 895 s on 16 vCPUs (AMD EPYC).", "RPBE states of a free atom in the DFT code (1 atoms): 11 s on 8 vCPUs (AMD EPYC).", "RPBE relaxation of a bulk metal in the DFT code (1 atoms): 8 s on 8 vCPUs (AMD EPYC)."]}